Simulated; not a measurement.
{"formula": "CuMo6Te6", "space_group": "C2", "property": "plasma frequency and Fermi velocity", "method": {"name": "r²SCAN+rVV10", "program": "The DFT code and BoltzTraP2 26.3.1", "known_error": "In our tests on 28 metals, its plasma frequencies missed the measured ones by 13% in the median and were mostly too high, most of all in the magnets Fe and FeSn, at 1.7 and 2.6 times the measured."}, "notes": ["BoltzTraP2 interpolated the bands from 184 irreducible k-points. The sums over the Fermi surface are at 300 K, without spin–orbit coupling. The plasma frequency is Drude's, unscreened. All electrons are taken to have one mean free path λ, which isn't calculated. Correlations that make electrons heavier are left out."], "caution": "The crystal's structure or ground state is in some doubt; see the notes after the results.", "structure": {"cell": {"a": 17.346, "b": 4.587, "c": 9.511, "beta": 122.03}, "sites": [["Cu", "2a", 0, 0, 0], ["Mo", "4c", 0.1462, 0.7688, 0.91], ["Mo", "4c", 0.1937, 0.2681, 0.8122], ["Mo", "4c", 0.2025, 0.2676, 0.0968], ["Te", "4c", 0.028, 0.2812, 0.795], ["Te", "4c", 0.1302, 0.7686, 0.6013], ["Te", "4c", 0.154, 0.7561, 0.218]], "relaxed_in": "r²SCAN+rVV10", "starting_structure": "a guess, made by putting other elements into another crystal's structure, and relaxing or resizing it with learned potentials"}, "values": {"plasma_frequency_eV": 1.41, "rms_fermi_velocity_1e5_m_per_s": 2.42, "resistivity_times_mean_free_path_1e-16_ohm_m2": 67.8, "lowest_plasma_frequency_eV": 1.08, "highest_plasma_frequency_eV": 1.75, "resistivity_times_mean_free_path_along_best_axis_1e-16_ohm_m2": 53.2, "resistivity_times_mean_free_path_along_worst_axis_1e-16_ohm_m2": 99.3}, "ground_state": {"method": "r²SCAN+rVV10", "program": "dft", "energy_above_hull_meV_per_atom": 0, "magnetic_order": "none"}, "notes_on_the_results": {"notes": ["The plasma frequency is 1.75 eV along b, 1.32 at 3° from c and 1.08 at 3° from the normal to the bc plane, with a root mean square of 1.41. On their own k-mesh, these sums have 0.32 states per eV and atom at the Fermi level.", "The resistivity times λ is 53.2 × 10⁻¹⁶ Ω m² along b, 64.8 at 5° from c and 99.3 at 5° from the normal to the bc plane, with a harmonic mean of 67.8.", "The remaining notes are on the crystal's structure and ground state.", "Learned potentials relaxed some other structures of this formula and put them higher, and DFT didn't calculate them, so one may still be lower."]}, "run_times": {"this_property": ["r²SCAN+rVV10 single point with band energies, 3 runs (13 atoms, 135 k-points): from 23 s (bands at 72 k-points) to 69 s (bands at 320 k-points) on 16 vCPUs (AMD EPYC), summing to 2.3 min.", "BoltzTraP2, band interpolation and Boltzmann transport, 2 runs (13 atoms, 5 bands): 3 s (72 irreducible k-points) and 4 s (184 irreducible k-points) on 4 vCPUs (AMD EPYC).", "Together these used 38 vCPU-minutes."]}}